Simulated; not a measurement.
{"formula": "BaGa2(P2O7)2", "space_group": "P-1", "property": "Bader charges", "method": {"name": "r²SCAN, with Bader's analysis of the density", "program": "our DFT code", "known_error": "In our tests on over 100 crystals, our DFT code's and VASP's mean charges of an element differed by 0.01 e in the median, and by about 0.3 e at most, in perchlorates, where our DFT code's match a calculation with all the electrons."}, "notes": ["Sites are numbered by element in the order of the structure's list, and are given only where an element's atoms differ by 0.05 e or more.", "A Bader charge is not an oxidation state: in a salt it's usually smaller, and in an alloy it also counts how the atoms share the space.", "Our own script averages the atoms' charges, and gives any maximum of the density on a bond between two like atoms of a non-metal or metalloid to those atoms.", "The remaining notes are on the crystal's structure and ground state.", "The gap in r²SCAN is typically 20 to 30% too narrow, by our tests."], "structure": {"cell": {"a": 6.104, "b": 6.173, "c": 7.823, "alpha": 96.6, "beta": 101.47, "gamma": 105.29}, "sites": [["Ba", "1a", 0, 0, 0], ["Ga", "2i", 0.3752, 0.6915, 0.2285], ["P", "2i", 0.1827, 0.4641, 0.8071], ["P", "2i", 0.4813, 0.2451, 0.3361], ["O", "2i", 0.0678, 0.6828, 0.2672], ["O", "2i", 0.2157, 0.6416, 0.9695], ["O", "2i", 0.2574, 0.6038, 0.6573], ["O", "2i", 0.3134, 0.3637, 0.2401], ["O", "2i", 0.3338, 0.3047, 0.841], ["O", "2i", 0.4316, 0.0159, 0.2172], ["O", "2i", 0.4672, 0.232, 0.5233]], "relaxed_in": "r²SCAN", "starting_structure": "a guess, made by putting other elements into another crystal's structure, and relaxing or resizing it with learned potentials"}, "values": {"mean_charges_e": {"Ba": 1.71, "Ga": 2.15, "P": 3.89, "O": -1.54}, "charges_of_unlike_sites_e": {"O1": -1.52, "O2": -1.54, "O3": -1.6, "O4": -1.53, "O5": -1.53, "O6": -1.53, "O7": -1.53}, "mean_basin_volumes_Å3": {"Ba": 24.8, "Ga": 6.7, "P": 2.8, "O": 15.0}}, "ground_state": {"method": "r²SCAN", "program": "our DFT code", "energy_above_hull_meV_per_atom": 0, "magnetic_order": "none"}, "notes_on_the_results": {"notes": ["The basins leave out 5% of the cell, where the density is under 0.001 electrons per bohr³."]}, "run_times": {"this_property": ["Our DFT code, r²SCAN single point with Bader charges (21 atoms, 144 k-points): 19 s on 16 vCPUs (AMD EPYC)."]}}